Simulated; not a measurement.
{"property": "cleavage", "host": "Ge", "host_structure": "hexagonal-diamond", "plane": "(0 0 0 1)", "series": ["The cleavage of hexagonal-diamond Ge", "The cleavage of hexagonal-diamond crystals on (0 0 0 1)"], "definition": "The work of separation is the energy to part the crystal at a cut, per unit area, and so is the sum of the two new faces' energies. The rigid one moves the two sides apart with no atom relaxed, and the traction is its slope with the opening. The cut is the one with the lowest relaxed work that was found in the plane's own cell, and the lowest work also counts any wider cell that was searched. Griffith's toughness is the stress intensity at which a sharp mode-I crack on this plane releases the lowest work, by anisotropic elasticity in plane strain. It is given as a range over the directions of the crack's front. It leaves out lattice trapping and plastic flow, so a ductile metal's real toughness is far higher. The z axis is the plane's normal, so a slab's upper face is (0 0 0 1).", "method": "r²SCAN in VASP 6.6.1 (a patched build), on 12 atoms that are 19.8 Å thick, in a cell of 4.00 × 4.00 Å at 60°, with about 12.5 Å of vacuum once they're apart. The learned potential PET-MAD ranked 3 cuts of the plane's own cell, and searched the lowest for other forms, in 38 relaxations from shakes and bursts of heat. It searched 1 doubled cell and the 2×2 one likewise, for reconstructions and stepped cuts, in 2448 more. r²SCAN then relaxed the starts that are listed, and every value and structure here is DFT's. No atom was added or removed, and a reconstruction of a longer period would be missed. Proposed forms in which a layer peels off, or a whole dense plane of a clean face slides onto other sites, were left out, since in a metastable crystal they begin another phase. The slab's middle, with 4 of its atoms, was held as in the crystal. The rest was relaxed on 36 k-points, and the energy is on 81 k-points, with Gaussian smearing of 0.1 eV and, where its faces differ, a dipole correction. A relaxation had that only if the slab has a gap and its two vacuum levels differ by over 1 eV. The closed cell has the same points in the plane, and its cut was opened by lengthening its third vector, with fewer points along that as it opens. All values are from plane waves to 600 eV and the PAW dataset Ge_d_GW. Stresses were corrected for the basis's Pulay stress. Moments, parallel on each face, were tried on the atoms that lose bonds, in the rigid cut and in any low slab with a gap under 0.6 eV. A magnetic state is given if it's over 4 meV lower, so where moments are just setting in, a traction can be too high by a few per cent of the peak. PBEsol and r²SCAN+rVV10 repeated the key energies, and the traction at r²SCAN's peak, as single points on its structures, strained to their own lattices, but for r²SCAN+rVV10, which is on r²SCAN's. HSE06 repeated the relaxed work on the unstrained structures and 16 k-points, with r²SCAN's change to the finer mesh added. The other functionals had the starting moments of r²SCAN's magnetic states, and tried no others. Bader's charges are from critic2. In Si's buckled faces they make the raised atoms positive, though those are usually held to take the electrons, so they aren't a measure of how the dangling bonds are filled. Neighbours are listed out to 2.99 Å, or to 1.22 times the nearest one's distance if that is more, and gaps are those on the k-mesh. There is no spin–orbit coupling, zero-point motion or temperature.", "known_errors": "On the cases calculated so far, the main method missed its check against published measurements, most of them taken from abstracts or at second hand: Griffith's toughness was off by 31% (0.18 MPa√m) at the median of 37 measured planes of brittle crystals, and too low in 25, and the order was right in 92% of the pairs whose measurements differ by over 30%. The plane of lowest toughness was one that is seen to cleave most readily in 36 of 47 crystals. In a sample of planes, a finer k-mesh or a thicker slab moved the work by under 1%, but by 3% where a face reconstructs deeply. Single points in a second code, our DFT code, on the same structures gave most works within 2%, and all within about 4%. With dispersion a slab still attracts its images: twice the vacuum raised such functionals' works by up to 0.013 J/m², which is 3% of a layered crystal's. A harder search of the wider cells was then added wherever a wider form competes, except in metallic elements, but such a plane may have a still lower one. The traction is that of the cut of the lowest rigid work, and on the learned potential another cut's peak is over 10% lower in 4% of planes.", "rigid_work_of_separation_J_per_m2": {"r2SCAN": 2.51, "PBEsol": 2.52, "r2SCAN+rVV10": 2.78}, "relaxed_work_of_separation_J_per_m2": {"r2SCAN": 2.49, "PBEsol": 2.51, "r2SCAN+rVV10": 2.76, "HSE06": 2.59}, "relaxed_work_of_separation_in_a_wider_cell_J_per_m2": {"r2SCAN": 2.19, "PBEsol": 2.0, "r2SCAN+rVV10": 2.46, "HSE06": 2.19}, "agreement_on_the_lowest_work": "The methods span 0.46 J/m², or 21% of their mean size.", "peak_traction_GPa": {"r2SCAN": 17.6, "PBEsol": 16.8, "r2SCAN+rVV10": 18.7}, "agreement_on_the_traction": "The methods span 1.9 GPa, or 11% of their mean size.", "opening_at_the_peak_r2SCAN_ang": 0.6, "Griffith_toughness_r2SCAN_MPa_sqrt_m": [0.56, 0.56], "stiffness_along_the_normal_r2SCAN_GPa": 177, "cut": {"bonds_broken_in_the_cell": "1 Ge–Ge of 2.47 Å", "outermost_atoms": "1 Ge on both faces", "gap_between_its_atomic_planes_ang": 2.47, "bonds_broken_per_nm2": 7.2, "rigid_work_per_broken_bond_r2SCAN_eV": 2.18}, "perfect_crystal_r2SCAN": {"space_group": "P6_3/mmc (194)", "conventional_cell_to_which_the_indices_refer": {"a_ang": 4.0, "c_ang": 6.609, "gamma": 120.0}, "gap_eV": 0.08, "atoms": [{"element": "Ge", "neighbours_ang": "3 Ge at 2.455, 1 Ge at 2.472", "bader_charge_e": 0.0}]}, "rigid_opening_r2SCAN": {"columns": ["opening_ang", "energy_J_per_m2", "traction_GPa", "gap_eV", "largest_moment_muB"], "rows": ["0 | 0.0 | 0.08 | 0.08 | –", "0.15 | 0.081 | 9.95 | 0.13 | –", "0.3 | 0.271 | 14.3 | 0.07 | –", "0.45 | 0.512 | 16.9 | 0.0 | –", "0.6 | 0.774 | 17.6 | 0.0 | –", "0.8 | 1.12 | 16.7 | 0.0 | –", "1.05 | 1.514 | 14.6 | 0.0 | –", "1.4 | 1.964 | 10.9 | 0.0 | –", "1.9 | 2.3 | 3.82 | 0.0 | 0.24", "2.6 | 2.46 | 0.98 | 0.0 | 0.27", "3.6 | 2.504 | 0.18 | 0.0 | 0.28", "apart | 2.515 | – | 0.0 | 0.28"]}, "starts_on_the_coarser_mesh_r2SCAN": [{"start": "the rigid cut", "work_J_per_m2": 2.73}, {"start": "a trial of moments", "work_J_per_m2": 2.49, "ended": "as the one given"}, {"start": "a shake of the best", "work_J_per_m2": 2.49}, {"start": "the potential's lowest", "cells": 2, "work_J_per_m2": 2.2}, {"start": "the potential's lowest", "cells": 4, "cut": "another, which is stepped", "work_J_per_m2": 2.31}, {"start": "a shake of the best", "cells": 2, "work_J_per_m2": 2.19, "ended": "as the one given"}], "relaxed_slab_r2SCAN": {"slab_gap_eV": 0.0, "work_function_eV": 4.5, "moment_muB_per_cell": 1.82, "outermost_atoms_of_either_face": [{"element": "Ge", "depth_ang": 0.0, "moved_outwards_ang": 0.01, "moved_sideways_ang": 0.0, "neighbours_ang": "3 Ge at 2.441", "bader_charge_e": 0.02, "moment_muB": 0.28}, {"element": "Ge", "depth_ang": 0.79, "moved_outwards_ang": 0.05, "moved_sideways_ang": 0.0, "neighbours_ang": "3 Ge at 2.441, 1 Ge at 2.511", "bader_charge_e": -0.02, "moment_muB": 0.04}], "structure": {"cell_ang": [[4.0, 0.0, 0.0], [2.0, 3.464, 0.0], [0.0, 0.0, 29.9]], "atoms_ang": ["Ge -2.000 1.155 6.244", "Ge -2.000 -1.155 7.034", "Ge -2.000 -1.155 9.545", "Ge -2.000 1.155 10.385", "Ge -2.000 1.155 12.859", "Ge -2.000 -1.155 13.692", "Ge -2.000 -1.155 16.164", "Ge -2.000 1.155 16.997", "Ge -2.000 1.155 19.471", "Ge -2.000 -1.155 20.311", "Ge -2.000 -1.155 22.822", "Ge -2.000 1.155 23.612"]}}, "slab_in_the_wider_cell_r2SCAN": {"cell": "4.00 × 6.93 Å", "sort": "a reconstruction of the same cut", "slab_gap_eV": 0.0, "work_function_eV": 4.65, "outermost_atoms_of_the_upper_face": [{"element": "Ge", "depth_ang": 0.0, "neighbours_ang": "2 Ge at 2.437, 1 Ge at 2.511", "bader_charge_e": 0.04}, {"element": "Ge", "depth_ang": 0.84, "neighbours_ang": "3 Ge at 2.434", "bader_charge_e": 0.0}, {"element": "Ge", "depth_ang": 1.48, "neighbours_ang": "1 Ge at 2.427, 2 Ge at 2.479, 1 Ge at 2.582", "bader_charge_e": -0.01}, {"element": "Ge", "depth_ang": 1.5, "neighbours_ang": "1 Ge at 2.462, 2 Ge at 2.479, 1 Ge at 2.511", "bader_charge_e": 0.02}], "outermost_atoms_of_the_lower_face": [{"element": "Ge", "depth_ang": 0.0, "neighbours_ang": "2 Ge at 2.441, 1 Ge at 2.509", "bader_charge_e": 0.05}, {"element": "Ge", "depth_ang": 0.86, "neighbours_ang": "1 Ge at 2.413, 2 Ge at 2.441", "bader_charge_e": 0.0}, {"element": "Ge", "depth_ang": 1.43, "neighbours_ang": "1 Ge at 2.413, 2 Ge at 2.474, 1 Ge at 2.611", "bader_charge_e": -0.01}, {"element": "Ge", "depth_ang": 1.49, "neighbours_ang": "1 Ge at 2.453, 2 Ge at 2.474, 1 Ge at 2.509", "bader_charge_e": 0.01}], "structure": {"cell_ang": [[4.0, 0.0, 0.0], [0.0, 6.928, 0.0], [0.0, 0.0, 29.9]], "atoms_ang": ["Ge -0.001 3.026 7.211", "Ge -0.001 1.005 5.724", "Ge -2.001 -1.271 9.482", "Ge -2.001 1.112 10.306", "Ge -2.001 1.155 12.859", "Ge -2.001 -1.155 13.692", "Ge -2.001 -1.155 16.164", "Ge -2.001 1.155 16.996", "Ge -2.001 1.138 19.557", "Ge -2.001 -1.250 20.346", "Ge -4.001 1.104 24.158", "Ge -4.001 3.115 22.654", "Ge 1.999 6.826 6.580", "Ge 1.999 4.481 7.152", "Ge -0.001 2.333 9.564", "Ge -0.001 4.606 10.447", "Ge -0.001 4.619 12.859", "Ge -0.001 2.309 13.692", "Ge -0.001 2.309 16.164", "Ge -0.001 4.619 16.996", "Ge -0.001 4.618 19.400", "Ge -0.001 2.359 20.311", "Ge -2.001 4.579 22.683", "Ge -2.001 6.921 23.319"]}}, "run_times": ["r²SCAN relaxation of the crystal, in VASP (4 atoms): 521 s on 16 vCPUs (Intel Xeon).", "a search of cuts and their faces on the learned potential PET-MAD (12 atoms): 79 s on 16 vCPUs (AMD EPYC).", "r²SCAN relaxation of a slab, in VASP, 4 runs (12 to 24 atoms): 381 to 3,783 s each on 16 vCPUs (AMD EPYC, Intel Xeon).", "r²SCAN relaxation of a slab, from a shake, in VASP, 2 runs (12 to 24 atoms): 1,574 to 5,948 s each on 16 vCPUs (AMD EPYC).", "r²SCAN single point of the closed cell, in VASP, 2 runs (12 atoms): 56 to 210 s each on 16 vCPUs (AMD EPYC).", "r²SCAN single point of a slab, in VASP, 7 runs (12 to 24 atoms): 182 to 2,156 s each on 16 vCPUs (AMD EPYC, Intel Xeon).", "r²SCAN single point of a partly opened cut, in VASP, 10 runs (12 atoms): 197 to 1,052 s each on 16 vCPUs (AMD EPYC, Intel Xeon).", "PBEsol relaxation of the crystal, in VASP (4 atoms): 192 s on 16 vCPUs (AMD EPYC).", "PBEsol single point of the closed cell, in VASP (12 atoms): 78 s on 16 vCPUs (AMD EPYC).", "PBEsol single point of a slab, in VASP, 7 runs (12 to 24 atoms): 178 to 2,377 s each on 16 vCPUs (AMD EPYC, Intel Xeon).", "PBEsol single point of a partly opened cut, in VASP (12 atoms): 100 s on 16 vCPUs (AMD EPYC).", "r²SCAN+rVV10 single point of the closed cell, in VASP (12 atoms): 184 s on 16 vCPUs (AMD EPYC).", "r²SCAN+rVV10 single point of a slab, in VASP, 4 runs (12 to 24 atoms): 307 to 3,428 s each on 16 vCPUs (AMD EPYC, Intel Xeon).", "r²SCAN+rVV10 single point of a partly opened cut, in VASP (12 atoms): 161 s on 16 vCPUs (AMD EPYC).", "HSE06 single point of the closed cell, in VASP (12 atoms): 692 s on 32 vCPUs (AMD EPYC).", "HSE06 single point of a slab, in VASP, 3 runs (12 to 24 atoms): 2,195 to 13,547 s each on 32 vCPUs (AMD EPYC, Intel Xeon).", "a search of faces in a wider cell on the learned potential PET-MAD, 4 runs (24 to 48 atoms): 454 to 3,910 s each on 16 vCPUs (AMD EPYC, Intel Xeon).", "r²SCAN trial of moments, in VASP (24 atoms): 1,813 s on 16 vCPUs (AMD EPYC).", "r²SCAN relaxation of a slab, in VASP, 3 runs (48 atoms): 1,577 to 7,270 s each on 32 vCPUs (AMD EPYC).", "r²SCAN trial of moments, in VASP, 2 runs (48 atoms): 4,448 to 4,646 s each on 32 vCPUs (AMD EPYC).", "r²SCAN phonons and stiffness of the unstrained crystal, in VASP (32 atoms): 9,203 s on 32 vCPUs (Intel Xeon)."]}